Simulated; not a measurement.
{"series": "Diffusion of In along the Σ9 (114)[1-10] symmetric tilt boundary of metals", "what_changes": "the host", "about": "These values are gathered from the members' own records, and the series may have further members that aren't given here. A pair of members is compared in the methods that have both. The methods disagree on it if two put it in opposite orders, each by more than any stated margin, and it's otherwise too close to tell if one is within that margin. Signs are counted likewise. A percentage is null where the mean size is within the margin. Agreement between methods doesn't show that they're right.", "quantities": [{"quantity": "activation energy in the easiest direction, in eV", "methods_and_checks": ["r²SCAN forms and saddles in the DFT code, from a learned potential's search, with the other methods as single points on those structures, scaled to their own lattices. They're at 0 K, with one defect in a small periodic cell. Each activation energy counts from the lowest state in its own cell, so a boundary that binds the mover can have a higher one than the crystal and still carry more. H, B, C, N and O were made to travel only as interstitials. This sort missed its lab check, of activation energies in metals. Differences between guests in one metal were off by 0.41 eV, or 148% of their measured size. Differences between metals' self-diffusion were off by 0.50 eV, or 54% of their measured size. Most guests' measurements are of the triple product, which includes segregation, and were compared with the route's top over the guest in the perfect crystal. The median of three of our higher-energy boundaries stood for a polycrystal. Each was taken in its easiest direction, though a real polycrystal needs the harder ones too."], "members": [{"member": "Cu (fcc)", "note": "For In as an interstitial, or on a site beside an interstitial Cu atom, at the boundary: in this narrow cell it can travel through its periodic image, by a closed row of displaced atoms or by leaving a part of itself behind, which is no lone defect's route. Such forms, and the hops whose proposed paths do so, were set aside. For In as an interstitial, or on a site beside an interstitial Cu atom, at the boundary: the host can rebuild around it into a structure that is 0.28 eV lower in r²SCAN, at the relaxations' settings. That was set aside, so its forms here are only metastable, and a route through rebuilt ones might have a lower top.", "r²SCAN": 1.39, "PBEsol": 1.53, "RPBE": 1.19}, {"member": "Mo (bcc)", "note": "For In as an interstitial, or on a site beside an interstitial Mo atom, at the boundary: its highest hop along [1-10] moves 4 atoms at once, by 7.0 Å in all, in a cell only 8.9 Å wide, so its barrier may depend on that width.", "r²SCAN": 3.18, "PBEsol": 3.07, "RPBE": 3.02}], "agreement": {"margin": 0.05, "all methods": {"on_each_member's_sign": {"agree": 2, "disagree": 0}, "on_each_pair's_order": {"agree": 1, "disagree": 0}}, "PBEsol against r²SCAN": {"on_each_member's_sign": {"agree": 2, "disagree": 0}, "on_each_pair's_order": {"agree": 1, "disagree": 0}, "mean_difference": 0.015, "mean_absolute_difference_as_percent_of_the_mean_size": 5.5, "mean_absolute_difference_in_changes_between_members_as_percent_of_their_mean_size": 14.0}, "RPBE against r²SCAN": {"on_each_member's_sign": {"agree": 2, "disagree": 0}, "on_each_pair's_order": {"agree": 1, "disagree": 0}, "mean_difference": -0.18, "mean_absolute_difference_as_percent_of_the_mean_size": 7.9, "mean_absolute_difference_in_changes_between_members_as_percent_of_their_mean_size": 2.2}}}, {"quantity": "segregation energy of the lowest state, in eV (negative where it's bound)", "methods_and_checks": ["r²SCAN forms and saddles in the DFT code, from a learned potential's search, with the other methods as single points on those structures, scaled to their own lattices. They're at 0 K, with one defect in a small periodic cell. Each activation energy counts from the lowest state in its own cell, so a boundary that binds the mover can have a higher one than the crystal and still carry more. H, B, C, N and O were made to travel only as interstitials. This sort missed its lab check, of activation energies in metals. Differences between guests in one metal were off by 0.41 eV, or 148% of their measured size. Differences between metals' self-diffusion were off by 0.50 eV, or 54% of their measured size. Most guests' measurements are of the triple product, which includes segregation, and were compared with the route's top over the guest in the perfect crystal. The median of three of our higher-energy boundaries stood for a polycrystal. Each was taken in its easiest direction, though a real polycrystal needs the harder ones too."], "members": [{"member": "Cu (fcc)", "note": "For In as an interstitial, or on a site beside an interstitial Cu atom, at the boundary: in this narrow cell it can travel through its periodic image, by a closed row of displaced atoms or by leaving a part of itself behind, which is no lone defect's route. Such forms, and the hops whose proposed paths do so, were set aside. For In as an interstitial, or on a site beside an interstitial Cu atom, at the boundary: the host can rebuild around it into a structure that is 0.28 eV lower in r²SCAN, at the relaxations' settings. That was set aside, so its forms here are only metastable, and a route through rebuilt ones might have a lower top.", "r²SCAN": -0.62, "PBEsol": -0.63, "RPBE": -0.52}, {"member": "Mo (bcc)", "note": "For In as an interstitial, or on a site beside an interstitial Mo atom, at the boundary: its highest hop along [1-10] moves 4 atoms at once, by 7.0 Å in all, in a cell only 8.9 Å wide, so its barrier may depend on that width.", "r²SCAN": -1.45, "PBEsol": -1.41, "RPBE": -1.44}], "agreement": {"margin": 0.05, "all methods": {"on_each_member's_sign": {"agree": 2, "disagree": 0}, "on_each_pair's_order": {"agree": 1, "disagree": 0}}, "PBEsol against r²SCAN": {"on_each_member's_sign": {"agree": 2, "disagree": 0}, "on_each_pair's_order": {"agree": 1, "disagree": 0}, "mean_difference": 0.015, "mean_absolute_difference_as_percent_of_the_mean_size": 2.4, "mean_absolute_difference_in_changes_between_members_as_percent_of_their_mean_size": 6.0}, "RPBE against r²SCAN": {"on_each_member's_sign": {"agree": 2, "disagree": 0}, "on_each_pair's_order": {"agree": 1, "disagree": 0}, "mean_difference": 0.055, "mean_absolute_difference_as_percent_of_the_mean_size": 5.3, "mean_absolute_difference_in_changes_between_members_as_percent_of_their_mean_size": 10.8}}}, {"quantity": "activation energy in the easiest direction less the perfect crystal's, in eV", "methods_and_checks": ["r²SCAN forms and saddles in the DFT code, from a learned potential's search, with the other methods as single points on those structures, scaled to their own lattices. They're at 0 K, with one defect in a small periodic cell. Each activation energy counts from the lowest state in its own cell, so a boundary that binds the mover can have a higher one than the crystal and still carry more. H, B, C, N and O were made to travel only as interstitials. This sort missed its lab check, of activation energies in metals. Differences between guests in one metal were off by 0.41 eV, or 148% of their measured size. Differences between metals' self-diffusion were off by 0.50 eV, or 54% of their measured size. Most guests' measurements are of the triple product, which includes segregation, and were compared with the route's top over the guest in the perfect crystal. The median of three of our higher-energy boundaries stood for a polycrystal. Each was taken in its easiest direction, though a real polycrystal needs the harder ones too."], "members": [{"member": "Cu (fcc)", "note": "For In as an interstitial, or on a site beside an interstitial Cu atom, at the boundary: in this narrow cell it can travel through its periodic image, by a closed row of displaced atoms or by leaving a part of itself behind, which is no lone defect's route. Such forms, and the hops whose proposed paths do so, were set aside. For In as an interstitial, or on a site beside an interstitial Cu atom, at the boundary: the host can rebuild around it into a structure that is 0.28 eV lower in r²SCAN, at the relaxations' settings. That was set aside, so its forms here are only metastable, and a route through rebuilt ones might have a lower top.", "r²SCAN": -0.3, "PBEsol": -0.27, "RPBE": -0.28}, {"member": "Mo (bcc)", "note": "For In as an interstitial, or on a site beside an interstitial Mo atom, at the boundary: its highest hop along [1-10] moves 4 atoms at once, by 7.0 Å in all, in a cell only 8.9 Å wide, so its barrier may depend on that width.", "r²SCAN": -0.92, "PBEsol": -0.88, "RPBE": -0.64}], "agreement": {"margin": 0.05, "all methods": {"on_each_member's_sign": {"agree": 2, "disagree": 0}, "on_each_pair's_order": {"agree": 1, "disagree": 0}}, "PBEsol against r²SCAN": {"on_each_member's_sign": {"agree": 2, "disagree": 0}, "on_each_pair's_order": {"agree": 1, "disagree": 0}, "mean_difference": 0.035, "mean_absolute_difference_as_percent_of_the_mean_size": 5.7, "mean_absolute_difference_in_changes_between_members_as_percent_of_their_mean_size": 1.6}, "RPBE against r²SCAN": {"on_each_member's_sign": {"agree": 2, "disagree": 0}, "on_each_pair's_order": {"agree": 1, "disagree": 0}, "mean_difference": 0.15, "mean_absolute_difference_as_percent_of_the_mean_size": 24.6, "mean_absolute_difference_in_changes_between_members_as_percent_of_their_mean_size": 41.9}}}, {"quantity": "activation energy of that mover's dilute flux in the easiest direction less the perfect crystal's, in eV (with the segregation energy counted)", "methods_and_checks": ["r²SCAN forms and saddles in the DFT code, from a learned potential's search, with the other methods as single points on those structures, scaled to their own lattices. They're at 0 K, with one defect in a small periodic cell. Each activation energy counts from the lowest state in its own cell, so a boundary that binds the mover can have a higher one than the crystal and still carry more. H, B, C, N and O were made to travel only as interstitials. This sort missed its lab check, of activation energies in metals. Differences between guests in one metal were off by 0.41 eV, or 148% of their measured size. Differences between metals' self-diffusion were off by 0.50 eV, or 54% of their measured size. Most guests' measurements are of the triple product, which includes segregation, and were compared with the route's top over the guest in the perfect crystal. The median of three of our higher-energy boundaries stood for a polycrystal. Each was taken in its easiest direction, though a real polycrystal needs the harder ones too."], "members": [{"member": "Cu (fcc)", "note": "For In as an interstitial, or on a site beside an interstitial Cu atom, at the boundary: in this narrow cell it can travel through its periodic image, by a closed row of displaced atoms or by leaving a part of itself behind, which is no lone defect's route. Such forms, and the hops whose proposed paths do so, were set aside. For In as an interstitial, or on a site beside an interstitial Cu atom, at the boundary: the host can rebuild around it into a structure that is 0.28 eV lower in r²SCAN, at the relaxations' settings. That was set aside, so its forms here are only metastable, and a route through rebuilt ones might have a lower top.", "r²SCAN": -0.92, "PBEsol": -0.9, "RPBE": -0.79}, {"member": "Mo (bcc)", "note": "For In as an interstitial, or on a site beside an interstitial Mo atom, at the boundary: its highest hop along [1-10] moves 4 atoms at once, by 7.0 Å in all, in a cell only 8.9 Å wide, so its barrier may depend on that width.", "r²SCAN": -2.37, "PBEsol": -2.29, "RPBE": -2.08}], "agreement": {"margin": 0.05, "all methods": {"on_each_member's_sign": {"agree": 2, "disagree": 0}, "on_each_pair's_order": {"agree": 1, "disagree": 0}}, "PBEsol against r²SCAN": {"on_each_member's_sign": {"agree": 2, "disagree": 0}, "on_each_pair's_order": {"agree": 1, "disagree": 0}, "mean_difference": 0.05, "mean_absolute_difference_as_percent_of_the_mean_size": 3.0, "mean_absolute_difference_in_changes_between_members_as_percent_of_their_mean_size": 4.1}, "RPBE against r²SCAN": {"on_each_member's_sign": {"agree": 2, "disagree": 0}, "on_each_pair's_order": {"agree": 1, "disagree": 0}, "mean_difference": 0.21, "mean_absolute_difference_as_percent_of_the_mean_size": 12.8, "mean_absolute_difference_in_changes_between_members_as_percent_of_their_mean_size": 11.0}}}]}